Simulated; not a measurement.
{"material": "Fm-3m CrN(100) on P-4m2 InGaP₂(100) [zincblende (110)]", "family": "junctions of semiconductors and insulators", "design": {"substrate": "InGaP2", "film": "CrN", "fit": 1}, "method": "One abrupt interface between two stoichiometric slabs in vacuum, at 0 K, with the film strained to the substrate. Indices are on the axes of each space group's standard setting. Each crystal was relaxed beforehand in r²SCAN+rVV10 in VASP. The learned potential PET-MAD ranked its faces and endings, and with D3 chose the arrangement, and but for magnetic metals and some other magnets set the film's thinning and inner displacements and each slab's far face, which DFT holds as they are. r²SCAN+rVV10 in our DFT code (PAW, 480 eV, dipole correction) relaxed up to 6 Å on each side of the interface, and the same atoms of each slab alone, for up to three pairs of endings. The values are those of the pair with the highest work of separation less the cost of its two cuts, which is the potential's less what the bare slabs gain in DFT. Band edges are those of the unstrained bulk crystals in HSE06, plus any spin–orbit shift from r²SCAN in VASP, lined up by the atoms' potentials in each slab's middle, and followed to the interface along any field there.", "check_against_measurements": {"summary": "The valence offsets were compared with published measurements on 103 pairs, whatever face was measured, and the conduction offsets on 40, many of them derived from measured gaps. They were 0.91 and 0.93 eV off (root mean square). Half of the valence offsets were within 0.38 eV, but 19 missed by over 1 eV, and the worst by 3.9 eV. Sorted afterwards, those with a face that is said to be made neutral by a partly filled plane, or with a warning of a field, did no better than predicting no change, and those with a gap of over 6 eV were about 1.2 eV off. The work and the dipole are unchecked. About a fifth of the library was added after this comparison: most of its magnets, ordered alloys and semimetals, every crystal of over 24 atoms, and those with Pr, Nd or a noble gas.", "properties": {"valence offset": {"bar": "missed, with a mean error in a change of 0.92 eV, against a bar of 0.35 and 1.76 for predicting no change", "least_change_taken_as_resolved": "0.95 eV"}, "conduction offset": {"bar": "missed, with a mean error in a change of 0.70 eV, against a bar of 0.35 and 1.42 for predicting no change", "least_change_taken_as_resolved": "0.95 eV"}}}, "known_limit": "Our DFT code often warns that a k-mesh, which is shifted off Γ, lacks the crystal's symmetry. For 107 bulk crystals with that warning, the HSE06 gaps were within 0.1 eV of VASP's. Its effect on the slabs is untested.", "warnings": ["Real CrN has another antiferromagnetic order than this one.", "HSE06 can miss a magnet's gap by over 1 eV. It makes those of iron(III)'s and chromium(III)'s oxides too wide, and those of manganese(II)'s compounds too narrow.", "Under this face, InGaP₂'s ordered cell has planes with unlike shares of In and Ga, where a random alloy's are alike. So its bare levels and the values belong to this ordering and ending, and needn't be the alloy's.", "InGaP₂ is a small ordered cell, which stands for a crystal whose mixed atoms are usually disordered. Its gap and band edges may differ from a random one's by a few tenths of an eV.", "Nothing tests how far the two crystals would react in time, or whether this interface could be grown. Other faces, endings or oxygen contents can give very different values."], "caution": "Some of these results are doubtful; see the notes after them.", "substrate": {"formula": "InGaP2", "space_group": "P-4m2", "lattice_lengths_A": [3.985, 3.985, 5.709], "face": "(100)", "cells_in_the_ending": 1, "outer_planes_before_relaxing": "InP, GaP at 2.0 Å", "on_the_relaxed_bare_face": "each element's outermost atom lies at a depth of 0.0 Å for P, 0.6 Å for In and 2.1 Å for Ga", "hse06_gap_eV": 1.78, "r2scan_rvv10_gap_without_spin_orbit_coupling_eV": 1.39, "spin_orbit_coupling_included": true, "bare_ionisation_energy_eV": 5.42, "bare_electron_affinity_eV": 3.64}, "film": {"formula": "CrN", "space_group": "Fm-3m", "lattice_lengths_A": [4.15, 4.15, 4.15], "face": "(100)", "cells_in_the_ending": 1, "outer_planes_before_relaxing": "Cr₂N₂, Cr₂N₂ at 2.1 Å", "on_the_relaxed_bare_face": "each element's outermost atom lies at a depth of 0.0 Å for N and 0.1 Å for Cr", "space_group_note": "The group is that without the spins. The cell was relaxed in a magnetic order of lower symmetry.", "note": "The lattice lengths are the unstrained crystal's, and the bare levels the strained film's.", "hse06_gap_eV": 1.62, "r2scan_rvv10_gap_without_spin_orbit_coupling_eV": 0.29, "spin_orbit_coupling_included": false, "bare_ionisation_energy_eV": 4.9, "bare_electron_affinity_eV": 3.28}, "fit": "4 cells of CrN(100) on 3 of InGaP₂(100), with [01-1] along [001], in 68.2 Å² and 248 atoms; the film is strained by +0.1% and −1.0% in the plane and +0.5% along its normal", "values": {"valence_offset_eV": -0.25, "conduction_offset_eV": -0.41, "work_of_separation_J_per_m2": 0.91, "shortest_distance_across_A": 2.44, "interface_dipole_eV": -0.77, "alignment": "staggered (type II), with the lower conduction edge in CrN and the higher valence edge in InGaP₂"}, "standard_errors": {}, "definitions": {"valence_offset_eV": "The film's valence edge less the substrate's.", "conduction_offset_eV": "The film's conduction edge less the substrate's.", "work_of_separation_J_per_m2": "The energy to part the interface into two relaxed slabs, with the film still strained.", "shortest_distance_across_A": "The shortest distance between an atom of the substrate and one of the film.", "interface_dipole_eV": "How far joining raises the film's levels against the substrate's, from where a common vacuum level puts them."}, "search": ["the learned potential PET-MAD, with D3's dispersion, relaxed 32 placings of 2 pairs of endings, and has a work of separation of 0.51 J/m² for this one", "InGaP₂ ends, before relaxing and in one cell of its face, in InP, GaP at 2.0 Å", "CrN ends, before relaxing and in one cell of its face, in Cr₂N₂, Cr₂N₂ at 2.1 Å", "InGaP₂'s indices are on its ordered cell's axes, and its (100) is the (110) face of its parent zincblende", "the potential has no spin, and was given Al in place of Cr", "in the search, magnetic CrN kept its bulk's structure throughout"], "other_endings": ["in the same DFT with InGaP₂ ending in GaP, InP at 2.0 Å, which ranks 0.10 J/m² behind: valence offset −0.04 eV, conduction offset −0.20 eV, dipole −0.90 eV and work of separation 0.81 J/m², with a bare ionisation energy of 5.76 eV for InGaP₂ and Cr–P nearest across (its joined cell's furthest atom, of Ga, moved 0.53 Å; less sure, for a field in a slab and next to no gap in the joined cell)"], "bonding": "shortest distance across 2.44 Å (N–In, the film's atom first); contacts within 1.17 times their covalent radii and 0.7 Å of both atoms' shortest: N–In 1.5 per nm² at 2.44 Å, Cr–P 4.4 per nm² at 2.46–2.62 Å, Cr–In 5.9 per nm² at 2.83–3.14 Å", "magnetism": ["bulk CrN is antiferromagnetic, with 2.8 µB on Cr, which came lowest from 3 collinear starts in VASP's r²SCAN before it was relaxed, by 23 meV for each magnetic atom; longer and non-collinear orders weren't tried, and the real crystal's may differ", "in our DFT code's spheres, which differ from VASP's, its magnetic atoms nearest the interface have 2.2 to 2.4 µB on Cr, against 2.3 µB on Cr at the bare face; inside the slab they have 2.3 to 2.4 µB on Cr", "CrN's cells are counted as magnetic ones, and its slab's moments needn't cancel", "with spins started as in the bulk, the joined cell has 0.2 µB, and its parts 0.0"], "moments_of_the_structures_atoms_bohr_magnetons": [0.0, 0.0, 0.0, 0.0, 0.0, 0.0, 0.0, 0.0, 0.0, 0.0, 0.0, 0.0, 0.0, 0.0, 0.0, 0.0, 0.0, 0.0, 0.0, 0.0, 0.0, -0.0, -0.0, 0.03, 0.0, 0.0, -0.0, 0.0, 0.0, 0.0, 0.0, 0.0, 0.0, 0.0, 0.0, 0.0, 0.0, 0.0, 0.0, 0.0, 0.0, -0.0, 0.0, 0.0, 0.0, -0.01, -0.01, 0.02, 0.0, 0.0, 0.0, 0.0, 0.0, 0.0, 0.0, 0.0, 0.0, 0.0, 0.0, 0.0, 0.0, 0.0, 0.0, 0.0, 0.0, 0.01, 0.0, 0.0, 0.0, 0.04, 0.05, 0.03, 2.41, -0.0, -2.4, 0.0, 2.34, 0.04, -2.34, -0.04, 2.36, -0.0, -2.35, 0.0, 2.35, -0.0, -2.35, 0.0, 2.35, 0.0, -2.35, -0.0, 2.35, 0.0, -2.35, -0.0, 2.35, 0.0, -2.35, -0.0, 2.33, 0.0, -2.32, -0.0, 2.34, 0.0, -2.35, -0.01, 2.26, -0.03, -2.24, -0.0, 2.39, 0.02, -2.34, -0.03, 2.4, -0.0, -2.4, 0.0, 2.34, 0.04, -2.34, -0.04, 2.36, -0.0, -2.36, 0.0, 2.35, -0.0, -2.35, 0.0, 2.35, 0.0, -2.35, -0.0, 2.35, -0.0, -2.35, -0.0, 2.36, -0.0, -2.36, -0.0, 2.35, -0.0, -2.35, -0.0, 2.35, -0.0, -2.35, 0.0, 2.29, -0.03, -2.33, -0.0, 2.26, -0.0, -2.33, -0.02, 2.41, -0.0, -2.4, 0.0, 2.34, 0.04, -2.34, -0.04, 2.36, -0.0, -2.35, 0.0, 2.35, -0.0, -2.35, 0.0, 2.35, 0.0, -2.35, -0.0, 2.35, -0.0, -2.35, -0.0, 2.35, -0.0, -2.35, -0.0, 2.35, 0.0, -2.35, -0.01, 2.34, -0.0, -2.33, -0.0, 2.28, -0.04, -2.32, 0.0, 2.29, -0.01, -2.35, -0.02, 2.41, -0.0, -2.4, 0.0, 2.34, 0.04, -2.34, -0.04, 2.36, -0.0, -2.36, 0.0, 2.35, -0.0, -2.35, 0.0, 2.35, 0.0, -2.35, -0.0, 2.35, 0.0, -2.35, -0.0, 2.36, 0.0, -2.35, -0.0, 2.32, 0.0, -2.31, -0.01, 2.33, 0.0, -2.29, -0.01, 2.23, 0.0, -2.22, 0.01, 2.21, -0.01, -2.33, -0.03], "structure": {"cell_A": [[0.0, 5.709, 0.0], [-11.954, 0.0, 0.0], [0.0, 0.0, 60.48]], "symbols": "Ga P In P Ga P In P Ga P In P Ga P In P Ga P In P Ga P In P Ga P In P Ga P In P Ga P In P Ga P In P Ga P In P Ga P In P Ga P In P Ga P In P Ga P In P Ga P In P Ga P In P Ga P In P Cr N Cr N Cr N Cr N Cr N Cr N Cr N Cr N Cr N Cr N Cr N Cr N Cr N Cr N Cr N Cr N Cr N Cr N Cr N Cr N Cr N Cr N Cr N Cr N Cr N Cr N Cr N Cr N Cr N Cr N Cr N Cr N Cr N Cr N Cr N Cr N Cr N Cr N Cr N Cr N Cr N Cr N Cr N Cr N Cr N Cr N Cr N Cr N Cr N Cr N Cr N Cr N Cr N Cr N Cr N Cr N Cr N Cr N Cr N Cr N Cr N Cr N Cr N Cr N Cr N Cr N Cr N Cr N Cr N Cr N Cr N Cr N Cr N Cr N Cr N Cr N Cr N Cr N Cr N Cr N Cr N Cr N Cr N Cr N Cr N Cr N Cr N Cr N", "substrate_atoms": 72, "positions_from_the_learned_potential_A": [[-5.98, 2.5, 7.98], [-7.97, 1.45, 7.28], [-7.97, 0.02, 9.42], [-5.98, 4.18, 9.59], [-5.97, 2.84, 11.57], [-7.97, 1.52, 11.5], [-7.97, 0.0, 13.53], [-5.98, 4.16, 13.53], [-5.98, 2.85, 15.52], [-7.97, 1.55, 15.52], [-7.97, 0.0, 17.51], [-5.98, 4.16, 17.51], [-5.98, 2.85, 19.5], [-7.97, 1.55, 19.5], [-7.97, 0.0, 21.49], [-5.98, 4.16, 21.49], [-5.98, 2.85, 23.49], [-7.97, 1.55, 23.49], [-7.96, 0.0, 25.47], [-5.98, 4.15, 25.48], [-5.96, 2.87, 27.49], [-7.96, 1.58, 27.48], [-7.95, 5.41, 29.12], [-5.96, 4.01, 29.56], [-2.0, 2.5, 7.98], [-3.99, 1.45, 7.28], [-3.98, 0.02, 9.42], [-1.99, 4.18, 9.59], [-1.99, 2.84, 11.57], [-3.98, 1.52, 11.5], [-3.98, 0.0, 13.53], [-1.99, 4.16, 13.53], [-1.99, 2.85, 15.52], [-3.98, 1.55, 15.52], [-3.98, 0.0, 17.51], [-1.99, 4.16, 17.51], [-1.99, 2.85, 19.5], [-3.98, 1.55, 19.5], [-3.98, 0.0, 21.49], [-1.99, 4.16, 21.49], [-1.99, 2.85, 23.49], [-3.98, 1.55, 23.49], [-3.99, 5.7, 25.47], [-2.0, 4.15, 25.48], [-2.03, 2.88, 27.49], [-3.99, 1.56, 27.49], [-4.0, 5.45, 29.2], [-2.03, 4.01, 29.55], [-9.97, 2.5, 7.98], [-0.0, 1.45, 7.28], [-11.95, 0.02, 9.42], [-9.96, 4.18, 9.59], [-9.96, 2.84, 11.57], [-11.95, 1.52, 11.5], [0.0, 0.0, 13.53], [-9.96, 4.16, 13.53], [-9.96, 2.85, 15.52], [0.0, 1.55, 15.52], [0.0, 0.0, 17.51], [-9.96, 4.16, 17.51], [-9.96, 2.85, 19.5], [0.0, 1.55, 19.5], [0.0, 0.0, 21.49], [-9.96, 4.16, 21.49], [-9.96, 2.85, 23.49], [0.0, 1.55, 23.49], [-0.01, 0.0, 25.47], [-9.96, 4.16, 25.46], [-9.96, 2.88, 27.46], [-0.02, 1.58, 27.49], [-0.03, 5.4, 29.11], [-9.96, 4.01, 29.52], [-2.61, 4.88, 53.2], [-1.12, 3.46, 53.2], [-2.61, 2.03, 53.2], [-1.12, 0.6, 53.2], [-1.12, 3.35, 51.12], [-2.61, 1.93, 51.12], [-1.12, 0.5, 51.12], [-2.61, 4.78, 51.12], [-2.61, 1.82, 49.03], [-1.12, 0.39, 49.03], [-2.61, 4.68, 49.03], [-1.12, 3.25, 49.03], [-1.12, 0.29, 46.95], [-2.61, 4.57, 46.95], [-1.12, 3.15, 46.95], [-2.61, 1.72, 46.95], [-2.61, 4.47, 44.87], [-1.12, 3.04, 44.87], [-2.61, 1.62, 44.87], [-1.12, 0.19, 44.87], [-1.12, 2.94, 42.79], [-2.61, 1.51, 42.79], [-1.12, 0.08, 42.79], [-2.61, 4.37, 42.79], [-2.61, 1.41, 40.7], [-1.12, 5.69, 40.7], [-2.61, 4.26, 40.7], [-1.12, 2.84, 40.7], [-1.12, 5.59, 38.62], [-2.61, 4.16, 38.62], [-1.12, 2.73, 38.62], [-2.61, 1.31, 38.62], [-2.61, 4.06, 36.54], [-1.12, 2.63, 36.54], [-2.61, 1.2, 36.54], [-1.12, 5.48, 36.54], [-1.12, 2.53, 34.46], [-2.61, 1.1, 34.46], [-1.12, 5.38, 34.46], [-2.61, 3.95, 34.46], [-11.58, 1.0, 32.38], [-1.12, 5.28, 32.38], [-11.58, 3.85, 32.38], [-1.12, 2.42, 32.38], [-5.6, 4.88, 53.2], [-4.11, 3.46, 53.2], [-5.6, 2.03, 53.2], [-4.11, 0.6, 53.2], [-4.11, 3.35, 51.12], [-5.6, 1.93, 51.12], [-4.11, 0.5, 51.12], [-5.6, 4.78, 51.12], [-5.6, 1.82, 49.03], [-4.11, 0.39, 49.03], [-5.6, 4.68, 49.03], [-4.11, 3.25, 49.03], [-4.11, 0.29, 46.95], [-5.6, 4.57, 46.95], [-4.11, 3.15, 46.95], [-5.6, 1.72, 46.95], [-5.6, 4.47, 44.87], [-4.11, 3.04, 44.87], [-5.6, 1.62, 44.87], [-4.11, 0.19, 44.87], [-4.11, 2.94, 42.79], [-5.6, 1.51, 42.79], [-4.11, 0.08, 42.79], [-5.6, 4.37, 42.79], [-5.6, 1.41, 40.7], [-4.11, 5.69, 40.7], [-5.6, 4.26, 40.7], [-4.11, 2.84, 40.7], [-4.11, 5.59, 38.62], [-5.6, 4.16, 38.62], [-4.11, 2.73, 38.62], [-5.6, 1.31, 38.62], [-5.6, 4.06, 36.54], [-4.11, 2.63, 36.54], [-5.6, 1.2, 36.54], [-4.11, 5.48, 36.54], [-4.11, 2.53, 34.46], [-5.6, 1.1, 34.46], [-4.11, 5.38, 34.46], [-5.6, 3.95, 34.46], [-2.61, 1.0, 32.38], [-4.11, 5.28, 32.38], [-2.61, 3.85, 32.38], [-4.11, 2.42, 32.38], [-8.59, 4.88, 53.2], [-7.1, 3.46, 53.2], [-8.59, 2.03, 53.2], [-7.1, 0.6, 53.2], [-7.1, 3.35, 51.12], [-8.59, 1.93, 51.12], [-7.1, 0.5, 51.12], [-8.59, 4.78, 51.12], [-8.59, 1.82, 49.03], [-7.1, 0.39, 49.03], [-8.59, 4.68, 49.03], [-7.1, 3.25, 49.03], [-7.1, 0.29, 46.95], [-8.59, 4.57, 46.95], [-7.1, 3.15, 46.95], [-8.59, 1.72, 46.95], [-8.59, 4.47, 44.87], [-7.1, 3.04, 44.87], [-8.59, 1.62, 44.87], [-7.1, 0.19, 44.87], [-7.1, 2.94, 42.79], [-8.59, 1.51, 42.79], [-7.1, 0.08, 42.79], [-8.59, 4.37, 42.79], [-8.59, 1.41, 40.7], [-7.1, 5.69, 40.7], [-8.59, 4.26, 40.7], [-7.1, 2.84, 40.7], [-7.1, 5.59, 38.62], [-8.59, 4.16, 38.62], [-7.1, 2.73, 38.62], [-8.59, 1.31, 38.62], [-8.59, 4.06, 36.54], [-7.1, 2.63, 36.54], [-8.59, 1.2, 36.54], [-7.1, 5.48, 36.54], [-7.1, 2.53, 34.46], [-8.59, 1.1, 34.46], [-7.1, 5.38, 34.46], [-8.59, 3.95, 34.46], [-5.6, 1.0, 32.38], [-7.1, 5.28, 32.38], [-5.6, 3.85, 32.38], [-7.1, 2.42, 32.38], [-11.58, 4.88, 53.2], [-10.08, 3.46, 53.2], [-11.58, 2.03, 53.2], [-10.08, 0.6, 53.2], [-10.08, 3.35, 51.12], [-11.58, 1.93, 51.12], [-10.08, 0.5, 51.12], [-11.58, 4.78, 51.12], [-11.58, 1.82, 49.03], [-10.08, 0.39, 49.03], [-11.58, 4.68, 49.03], [-10.08, 3.25, 49.03], [-10.08, 0.29, 46.95], [-11.58, 4.57, 46.95], [-10.08, 3.15, 46.95], [-11.58, 1.72, 46.95], [-11.58, 4.47, 44.87], [-10.08, 3.04, 44.87], [-11.58, 1.62, 44.87], [-10.08, 0.19, 44.87], [-10.08, 2.94, 42.79], [-11.58, 1.51, 42.79], [-10.08, 0.08, 42.79], [-11.58, 4.37, 42.79], [-11.58, 1.41, 40.7], [-10.08, 5.69, 40.7], [-11.58, 4.26, 40.7], [-10.08, 2.84, 40.7], [-10.08, 5.59, 38.62], [-11.58, 4.16, 38.62], [-10.08, 2.73, 38.62], [-11.58, 1.31, 38.62], [-11.58, 4.06, 36.54], [-10.08, 2.63, 36.54], [-11.58, 1.2, 36.54], [-10.08, 5.48, 36.54], [-10.08, 2.53, 34.46], [-11.58, 1.1, 34.46], [-10.08, 5.38, 34.46], [-11.58, 3.95, 34.46], [-8.59, 1.0, 32.38], [-10.08, 5.28, 32.38], [-8.59, 3.85, 32.38], [-10.08, 2.42, 32.38]], "relaxed_positions_A": [[-5.98, 2.5, 7.98], [-7.97, 1.45, 7.28], [-7.97, 0.02, 9.42], [-5.98, 4.18, 9.59], [-5.97, 2.84, 11.57], [-7.97, 1.52, 11.5], [-7.97, 0.0, 13.53], [-5.98, 4.16, 13.53], [-5.98, 2.85, 15.52], [-7.97, 1.55, 15.52], [-7.97, 0.0, 17.51], [-5.98, 4.16, 17.51], [-5.98, 2.85, 19.5], [-7.97, 1.55, 19.5], [-7.97, 0.0, 21.49], [-5.98, 4.16, 21.49], [-5.98, 2.85, 23.49], [-7.97, 1.55, 23.49], [-7.95, -0.0, 25.49], [-5.95, 4.16, 25.45], [-5.91, 2.8, 27.37], [-7.91, 1.54, 27.51], [-7.81, 5.52, 29.35], [-5.87, 4.01, 29.35], [-2.0, 2.5, 7.98], [-3.99, 1.45, 7.28], [-3.98, 0.02, 9.42], [-1.99, 4.18, 9.59], [-1.99, 2.84, 11.57], [-3.98, 1.52, 11.5], [-3.98, 0.0, 13.53], [-1.99, 4.16, 13.53], [-1.99, 2.85, 15.52], [-3.98, 1.55, 15.52], [-3.98, 0.0, 17.51], [-1.99, 4.16, 17.51], [-1.99, 2.85, 19.5], [-3.98, 1.55, 19.5], [-3.98, 0.0, 21.49], [-1.99, 4.16, 21.49], [-1.99, 2.85, 23.49], [-3.98, 1.55, 23.49], [-3.94, 5.69, 25.48], [-1.95, 4.15, 25.46], [-1.96, 2.86, 27.45], [-3.93, 1.54, 27.49], [-3.95, 5.55, 29.35], [-1.93, 4.12, 29.42], [-9.97, 2.5, 7.98], [-0.0, 1.45, 7.28], [-11.95, 0.02, 9.42], [-9.96, 4.18, 9.59], [-9.96, 2.84, 11.57], [-11.95, 1.52, 11.5], [0.0, 0.0, 13.53], [-9.96, 4.16, 13.53], [-9.96, 2.85, 15.52], [0.0, 1.55, 15.52], [0.0, 0.0, 17.51], [-9.96, 4.16, 17.51], [-9.96, 2.85, 19.5], [0.0, 1.55, 19.5], [0.0, 0.0, 21.49], [-9.96, 4.16, 21.49], [-9.96, 2.85, 23.49], [0.0, 1.55, 23.49], [0.04, 0.0, 25.49], [-9.93, 4.15, 25.48], [-9.89, 2.87, 27.49], [0.06, 1.59, 27.47], [0.07, 5.68, 29.39], [-9.88, 4.09, 29.5], [-2.69, 4.98, 52.7], [-1.2, 3.55, 52.7], [-2.69, 2.13, 52.7], [-1.2, 0.7, 52.7], [-1.2, 3.45, 50.62], [-2.69, 2.02, 50.62], [-1.2, 0.6, 50.62], [-2.69, 4.88, 50.62], [-2.69, 1.92, 48.54], [-1.2, 0.49, 48.54], [-2.69, 4.77, 48.54], [-1.2, 3.35, 48.54], [-1.2, 0.39, 46.46], [-2.69, 4.67, 46.46], [-1.2, 3.24, 46.46], [-2.69, 1.82, 46.46], [-2.7, 4.57, 44.37], [-1.2, 3.14, 44.37], [-2.7, 1.71, 44.37], [-1.2, 0.28, 44.37], [-1.2, 3.04, 42.29], [-2.7, 1.61, 42.29], [-1.2, 0.18, 42.29], [-2.7, 4.46, 42.29], [-2.7, 1.51, 40.21], [-1.2, 5.79, 40.21], [-2.7, 4.36, 40.21], [-1.2, 2.93, 40.21], [-1.2, 5.68, 38.13], [-2.7, 4.26, 38.13], [-1.2, 2.83, 38.13], [-2.7, 1.4, 38.13], [-2.7, 4.16, 36.04], [-1.21, 2.73, 36.09], [-2.7, 1.3, 36.06], [-1.21, 5.58, 36.09], [-1.21, 2.62, 33.99], [-2.71, 1.2, 33.95], [-1.2, 5.47, 33.99], [-2.71, 4.05, 33.97], [-11.67, 1.09, 31.99], [-1.19, 5.37, 32.0], [-11.63, 3.92, 31.97], [-1.17, 2.5, 32.0], [-5.68, 4.98, 52.7], [-4.19, 3.55, 52.7], [-5.68, 2.13, 52.7], [-4.19, 0.7, 52.7], [-4.19, 3.45, 50.62], [-5.68, 2.02, 50.62], [-4.19, 0.6, 50.62], [-5.68, 4.88, 50.62], [-5.68, 1.92, 48.54], [-4.19, 0.49, 48.54], [-5.68, 4.77, 48.54], [-4.19, 3.35, 48.54], [-4.19, 0.39, 46.46], [-5.68, 4.67, 46.46], [-4.19, 3.24, 46.46], [-5.68, 1.82, 46.46], [-5.68, 4.57, 44.37], [-4.19, 3.14, 44.37], [-5.68, 1.71, 44.37], [-4.19, 0.28, 44.37], [-4.19, 3.04, 42.29], [-5.68, 1.61, 42.29], [-4.19, 0.18, 42.29], [-5.68, 4.46, 42.29], [-5.68, 1.51, 40.21], [-4.19, 5.79, 40.21], [-5.68, 4.36, 40.21], [-4.19, 2.93, 40.21], [-4.19, 5.68, 38.13], [-5.68, 4.26, 38.13], [-4.19, 2.83, 38.13], [-5.68, 1.4, 38.13], [-5.68, 4.16, 36.03], [-4.2, 2.72, 36.06], [-5.68, 1.3, 36.05], [-4.2, 5.58, 36.02], [-4.2, 2.64, 33.94], [-5.69, 1.2, 33.92], [-4.19, 5.47, 33.93], [-5.69, 4.06, 33.94], [-2.67, 1.11, 31.99], [-4.18, 5.42, 31.78], [-2.62, 3.9, 31.82], [-4.18, 2.51, 31.92], [-8.67, 4.98, 52.7], [-7.18, 3.55, 52.7], [-8.67, 2.13, 52.7], [-7.18, 0.7, 52.7], [-7.18, 3.45, 50.62], [-8.67, 2.02, 50.62], [-7.18, 0.6, 50.62], [-8.67, 4.88, 50.62], [-8.67, 1.92, 48.54], [-7.18, 0.49, 48.54], [-8.67, 4.77, 48.54], [-7.18, 3.35, 48.54], [-7.18, 0.39, 46.46], [-8.67, 4.67, 46.46], [-7.18, 3.24, 46.46], [-8.67, 1.82, 46.46], [-8.67, 4.57, 44.37], [-7.18, 3.14, 44.37], [-8.67, 1.71, 44.37], [-7.18, 0.28, 44.37], [-7.18, 3.04, 42.29], [-8.67, 1.61, 42.29], [-7.18, 0.18, 42.29], [-8.67, 4.46, 42.29], [-8.67, 1.51, 40.21], [-7.18, 5.79, 40.21], [-8.67, 4.36, 40.21], [-7.18, 2.93, 40.21], [-7.18, 5.68, 38.13], [-8.67, 4.26, 38.13], [-7.18, 2.83, 38.13], [-8.67, 1.4, 38.13], [-8.67, 4.16, 36.05], [-7.17, 2.72, 36.07], [-8.67, 1.3, 36.08], [-7.17, 5.58, 36.03], [-7.18, 2.64, 33.96], [-8.67, 1.2, 33.99], [-7.19, 5.47, 33.95], [-8.67, 4.05, 33.98], [-5.7, 1.12, 31.94], [-7.24, 5.41, 31.82], [-5.71, 3.88, 31.8], [-7.22, 2.51, 31.94], [-11.66, 4.98, 52.7], [-10.17, 3.55, 52.7], [-11.66, 2.13, 52.7], [-10.17, 0.7, 52.7], [-10.17, 3.45, 50.62], [-11.66, 2.02, 50.62], [-10.17, 0.6, 50.62], [-11.66, 4.88, 50.62], [-11.66, 1.92, 48.54], [-10.17, 0.49, 48.54], [-11.66, 4.77, 48.54], [-10.17, 3.35, 48.54], [-10.17, 0.39, 46.46], [-11.66, 4.67, 46.46], [-10.17, 3.24, 46.46], [-11.66, 1.82, 46.46], [-11.66, 4.57, 44.37], [-10.17, 3.14, 44.37], [-11.66, 1.71, 44.37], [-10.17, 0.28, 44.37], [-10.17, 3.04, 42.29], [-11.66, 1.61, 42.29], [-10.17, 0.18, 42.29], [-11.66, 4.46, 42.29], [-11.66, 1.51, 40.21], [-10.17, 5.79, 40.21], [-11.66, 4.36, 40.21], [-10.17, 2.93, 40.21], [-10.17, 5.68, 38.13], [-11.66, 4.26, 38.13], [-10.17, 2.83, 38.13], [-11.66, 1.4, 38.13], [-11.66, 4.16, 36.07], [-10.16, 2.73, 36.1], [-11.67, 1.3, 36.07], [-10.16, 5.58, 36.1], [-10.17, 2.61, 34.03], [-11.67, 1.19, 34.05], [-10.18, 5.47, 34.02], [-11.67, 4.04, 33.99], [-8.71, 1.12, 32.03], [-10.18, 5.39, 32.05], [-8.77, 3.91, 31.87], [-10.19, 2.49, 32.05]], "largest_force_eV_per_A": 0.027}, "notes_on_the_results": {"warnings": ["The joined cell has next to no gap in r²SCAN, so the offsets depend on how the states there are filled."]}, "run_times": ["structure search with the learned potential PET-MAD and D3 (248 atoms): 274 s on 16 vCPUs (Intel Xeon).", "r²SCAN+rVV10 potentials and edges of a bulk crystal in our DFT code, 2 runs (4 atoms): 5 s each on 16 vCPUs (AMD EPYC).", "HSE06 band edges of a bulk crystal in our DFT code, 2 runs (4 atoms): 8 to 26 s each on 16 vCPUs (AMD EPYC, Intel Xeon).", "r²SCAN+rVV10 relaxation of a slab in our DFT code, 4 runs (248 atoms): 1,252 to 3,679 s each on 60 vCPUs (AMD EPYC, Intel Xeon).", "r²SCAN+rVV10 single point of a slab in our DFT code, 2 runs (248 atoms): 313 to 414 s each on 60 vCPUs (AMD EPYC, Intel Xeon).", "r²SCAN+rVV10 relaxation of a slab in our DFT code, 3 runs (72 to 176 atoms): 175 to 765 s each on 16 vCPUs (AMD EPYC, Intel Xeon).", "r²SCAN+rVV10 single point of a slab in our DFT code, 3 runs (72 to 176 atoms): 35 to 114 s each on 16 vCPUs (AMD EPYC, Intel Xeon)."]}